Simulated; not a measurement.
{"material": "Ni3Sn4", "structure_type": "space group C2/m", "space_group": "C2/m (12)", "method": "Plane-wave PAW DFT, on a perfect, fully ordered crystal. r²SCAN, PBEsol and RPBE each relaxed it at 0 K within its space group, and searched its primitive cell for a lower electronic or magnetic state. Each keeps its own lattice. The main method is r²SCAN, whose lattice and moments any further method takes, with no such search. Spin–orbit coupling is left out unless it's named. The values are thermal means at 295 K over the interpolated bands' Fermi surface, of both spins. ρλ is the resistivity times the mean free path if every state has the same path, and at equal specularity and reflection a lower one usually means that walls and grain boundaries cost less. Its mean is that of the mean conductivity. The ballistic conductance is per area of the named plane. Sheets are counted in the double-zone scheme where the space group sticks bands together. A separate HSE06 run did search for a lower state, and the doubts give its result. These values have no lab check of their own.", "conventional_cell_by_method": {"r²SCAN": {"a_A": 12.1811, "b_A": 4.0581, "c_A": 5.203, "beta_deg": 105.09}, "PBEsol": {"a_A": 12.1147, "b_A": 4.0329, "c_A": 5.1883, "beta_deg": 105.28}, "RPBE": {"a_A": 12.4188, "b_A": 4.139, "c_A": 5.3207, "beta_deg": 105.05}}, "primitive_cell_in_r²SCAN": {"vectors_A": [[6.0906, -2.029, 0.0], [6.0906, 2.029, 0.0], [-1.3546, 0.0, 5.0235]], "fractional_sites": [["Ni", 0.0, 0.0, 0.0], ["Ni", 0.2153, 0.2153, 0.3363], ["Ni", 0.7847, 0.7847, 0.6637], ["Sn", 0.1723, 0.1723, 0.8126], ["Sn", 0.8277, 0.8277, 0.1874], ["Sn", 0.4275, 0.4275, 0.6864], ["Sn", 0.5725, 0.5725, 0.3136]]}, "by_method": {"r²SCAN": {"rho_lambda_1e-16_ohm_m2": {"xx, along a": 20.5, "yy, along b": 10.4, "zz": 17.1, "xz": 4.87, "mean": 14.2}, "ballistic_conductance_1e15_S_m2": {"(001)": 0.49, "(100)": 0.414, "(010)": 0.627, "(110)": 0.608, "(101)": 0.432, "(011)": 0.607, "(111)": 0.569, "mean over all planes": 0.528}, "area_of_both_spins_per_A2": 21.5, "mean_speed_1e5_m_s": 6.95, "states_per_eV_and_atom": 0.38}, "PBEsol": {"rho_lambda_1e-16_ohm_m2": {"xx, along a": 19.3, "yy, along b": 10.2, "zz": 17.2, "xz": 4.99, "mean": 13.8}, "ballistic_conductance_1e15_S_m2": {"(001)": 0.497, "(100)": 0.433, "(010)": 0.638, "(110)": 0.619, "(101)": 0.439, "(011)": 0.619, "(111)": 0.577, "mean over all planes": 0.542}, "area_of_both_spins_per_A2": 22.1, "mean_speed_1e5_m_s": 6.83, "states_per_eV_and_atom": 0.385}, "RPBE": {"rho_lambda_1e-16_ohm_m2": {"xx, along a": 19.8, "yy, along b": 10.7, "zz": 18.4, "xz": 5.38, "mean": 14.5}, "ballistic_conductance_1e15_S_m2": {"(001)": 0.472, "(100)": 0.419, "(010)": 0.609, "(110)": 0.591, "(101)": 0.417, "(011)": 0.587, "(111)": 0.544, "mean over all planes": 0.517}, "area_of_both_spins_per_A2": 21.1, "mean_speed_1e5_m_s": 6.37, "states_per_eV_and_atom": 0.425}, "r²SCAN with spin–orbit coupling": {"rho_lambda_1e-16_ohm_m2": {"xx, along a": 20.8, "yy, along b": 10.4, "zz": 17.4, "xz": 4.88, "mean": 14.3}, "ballistic_conductance_1e15_S_m2": {"(001)": 0.484, "(100)": 0.41, "(010)": 0.625, "(110)": 0.606, "(101)": 0.427, "(011)": 0.604, "(111)": 0.565, "mean over all planes": 0.524}, "area_of_both_spins_per_A2": 21.4, "mean_speed_1e5_m_s": 6.83, "states_per_eV_and_atom": 0.382}, "LAK": {"rho_lambda_1e-16_ohm_m2": {"xx, along a": 21.7, "yy, along b": 10.5, "zz": 17.0, "xz": 4.75, "mean": 14.5}, "ballistic_conductance_1e15_S_m2": {"(001)": 0.484, "(100)": 0.397, "(010)": 0.62, "(110)": 0.601, "(101)": 0.426, "(011)": 0.602, "(111)": 0.567, "mean over all planes": 0.519}, "area_of_both_spins_per_A2": 21.1, "mean_speed_1e5_m_s": 6.95, "states_per_eV_and_atom": 0.378}, "TASK": {"rho_lambda_1e-16_ohm_m2": {"xx, along a": 20.8, "yy, along b": 10.4, "zz": 17.2, "xz": 4.88, "mean": 14.3}, "ballistic_conductance_1e15_S_m2": {"(001)": 0.488, "(100)": 0.411, "(010)": 0.627, "(110)": 0.607, "(101)": 0.43, "(011)": 0.606, "(111)": 0.568, "mean over all planes": 0.526}, "area_of_both_spins_per_A2": 21.4, "mean_speed_1e5_m_s": 7.33, "states_per_eV_and_atom": 0.358}, "HSE06": {"rho_lambda_1e-16_ohm_m2": {"xx, along a": 20.0, "yy, along b": 10.1, "zz": 16.7, "xz": 4.25, "mean": 13.9}, "ballistic_conductance_1e15_S_m2": {"(001)": 0.498, "(100)": 0.426, "(010)": 0.642, "(110)": 0.622, "(101)": 0.446, "(011)": 0.62, "(111)": 0.579, "mean over all planes": 0.538}, "area_of_both_spins_per_A2": 21.9, "mean_speed_1e5_m_s": 9.02, "states_per_eV_and_atom": 0.287}}, "mean_rho_lambda": {"range_across_methods_as_percent_of_their_mean": 4.7, "over_copper's_in_the_same_functional": {"r²SCAN": 2.16, "PBEsol": 2.12, "RPBE": 2.1, "r²SCAN with spin–orbit coupling": 2.17, "LAK": 2.19, "TASK": 2.17, "HSE06": 2.12}}, "sheets_in_r²SCAN_at_0_K_with_at_least_1_percent_of_the_area": [{"copies": 1, "form": "open", "percent_of_the_area": 34.0, "mean_speed_1e5_m_s": 7.57}, {"copies": 2, "form": "open", "percent_of_the_area": 39.0, "mean_speed_1e5_m_s": 6.52}, {"copies": 1, "form": "open", "percent_of_the_area": 17.0, "mean_speed_1e5_m_s": 7.19}, {"copies": 1, "form": "closed, around holes", "percent_of_the_area": 5.0, "mean_speed_1e5_m_s": 6.86}, {"copies": 2, "form": "closed, around holes", "percent_of_the_area": 4.7, "mean_speed_1e5_m_s": 4.68}], "percent_of_the_projected_states_within_0.1_eV_of_the_Fermi_level_in_r²SCAN": {"Ni s": 2, "Ni p": 3, "Ni d": 43, "Sn s": 8, "Sn p": 43, "Sn d": 1}, "notes_on_the_results": {"doubts": ["In HSE06 the program warned of a possible lower state, with a gap or unpaired spins, though true metals can get that warning too. A search of the primitive cell found none."]}, "run_times": ["r²SCAN relaxation of the crystal, with a search for lower electronic states, in the DFT code (7 atoms): 187 s on 32 vCPUs (AMD EPYC).", "PBEsol relaxation of the crystal, with a search for lower electronic states, in the DFT code (7 atoms): 198 s on 32 vCPUs (Intel Xeon).", "RPBE relaxation of the crystal, with a search for lower electronic states, in the DFT code (7 atoms): 425 s on 32 vCPUs (Intel Xeon).", "r²SCAN Fermi surface, in the DFT code (7 atoms): 50 s on 16 vCPUs (AMD EPYC).", "PBEsol Fermi surface, in the DFT code (7 atoms): 60 s on 16 vCPUs (Intel Xeon).", "RPBE Fermi surface, in the DFT code (7 atoms): 117 s on 16 vCPUs (Intel Xeon Platinum 8488C).", "r²SCAN with spin–orbit coupling Fermi surface, in the DFT code (7 atoms): 202 s on 16 vCPUs (Intel Xeon).", "LAK Fermi surface, in the DFT code (7 atoms): 67 s on 16 vCPUs (AMD EPYC).", "TASK Fermi surface, in the DFT code (7 atoms): 78 s on 16 vCPUs (Intel Xeon).", "HSE06 Fermi surface, in the DFT code (7 atoms): 160 s on 16 vCPUs (Intel Xeon 6975P-C).", "HSE06 Fermi surface after a search for lower electronic states, in the DFT code (7 atoms): 619 s on 16 vCPUs (Intel Xeon 6975P-C)."]}